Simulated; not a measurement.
{"property": "how strain changes a point defect's energies", "host": "SiGe ordered as zinc blende", "formula": "SiGe", "defect": "an interstitial Co", "symbol": "Co_i", "method": "Plane-wave PAW DFT, in a supercell of 256 sites with one k-point away from Γ, Gaussian smearing of 0.01 eV and no symmetry, at 0 K and without vibrations, dispersion or spin–orbit coupling. Each charge starts from its own lowest site, structure and spin, which a search of many sites, rebonded shapes and random moves had found in r²SCAN and HSE06, without strain. Other low shapes or spins were tried again here, and any that came lower was taken. HSE06 relaxed the atoms to 0.005 eV/Å without strain, and to 0.01 at each strain of the series. DD-r²SCAN and r²SCAN each moved the atoms again, without strain. Each method has its own lattice and elastic constants, and its cutoff's middle is 390 eV in HSE06, 570 eV in DD-r²SCAN and 570 eV in r²SCAN. DD-r²SCAN is a dielectric-dependent global hybrid on r²SCAN, whose 7.7% of exact exchange is the inverse of r²SCAN's optical permittivity. G₀W₀ gives only the slope of the host's gap, on r²SCAN's orbitals and lattice and among 6×6×6 k-points. Each relaxed cell was searched for lower electronic states, with an open shell's net spin held. A strained one starts from the unstrained structure and magnetic order, so another form may come lower under strain. Dipoles come from the stress less the perfect supercell's, averaged over the defect's own symmetry. Charged formation energies have Kumagai and Oba's correction, with r²SCAN's static permittivity and its slope in the strain. Their dipoles take the band edge's own slope, in place of the program's estimated offset.", "known_error": "Against measurements, and as a share of their mean size, HSE06 missed the volumes of 12 dopants in Si, Ge, GaAs and diamond by 20% on average, the pressure shifts of 16 levels in Si, Ge, GaAs and InP by 19%, and the traceless dipoles of 6 defects in Si and diamond by 26%, with every clear sign right. Most of those levels' shifts are largely the band's own. No other host was checked, and so no oxide or nitride.", "definitions": "Strain and stress are positive in tension. The conventional cell's a lies along x and its b in the plane of x and y, and tensors are listed as xx, yy, zz, yz, xz and xy. The elastic dipole is minus the formation energy's slope in the strain, with the atoms' chemical potentials fixed. The relaxation volume is that energy's slope in the pressure, where 1 Å³ is 6.24 meV/GPa. It's the crystal's change of volume at a fixed number of sites. An atom's listed neighbours are only its nearest, and may leave out bonds that are over about a tenth longer. A charged defect's values depend on where its electrons go, and have the Fermi level tied to the valence band's top unless they name the conduction band. Where a strain splits either edge, dipoles and slopes take its mean, while the series takes the highest valence state and the lowest conduction one. Under biaxial strain the crystal is a film on the named plane with a free face, and under uniaxial stress a bar along the named direction with free sides, both by linear elasticity.", "notes": ["At the charge 0: Another spin lay close in the search, so the spin is uncertain."], "host_crystal": {"space_group": "F-43m", "a_b_c_Å": {"HSE06": [5.551, 5.551, 5.551], "DD-r²SCAN": [5.538, 5.538, 5.538], "r²SCAN": [5.547, 5.547, 5.547]}, "volume_per_atom_Å3": {"HSE06": 21.38, "DD-r²SCAN": 21.24, "r²SCAN": 21.33}, "bulk_modulus_GPa": {"HSE06": 85, "DD-r²SCAN": 87, "r²SCAN": 84}, "elastic_constants_in_HSE06_GPa": {"C11": 150, "C12": 53, "C44": 76}, "band_gap_eV": {"HSE06": 1.1, "DD-r²SCAN": 1.08, "r²SCAN": 0.77}, "gap_under_pressure_meV_per_GPa": {"HSE06": -17.6, "DD-r²SCAN": -16.5, "r²SCAN": -17.6, "G₀W₀": -11.4}, "dipole_to_add_per_unit_charge_for_the_conduction_band_in_HSE06_eV": [-1.5, -1.5, -1.5, 0.0, 0.0, 0.0]}, "states": [{"charge": 1, "net_spin_μB": 2, "structure_in_HSE06": {"point_group_within_0.04_Å": "-43m", "in_words": "One Co lies between the sites, with 4 Si at 2.46 Å and 6 Ge at 2.80 Å. The largest moments, in μB, are 1.81 on Co.", "nearest_atoms_Å": ["Co 0.00 0.00 0.00", "Si 1.42 -1.42 -1.42", "Si -1.42 1.42 -1.42", "Si -1.42 -1.42 1.42", "Si 1.42 1.42 1.42", "Ge 0.00 0.00 -2.80", "Ge 0.00 -2.80 0.00", "Ge 2.80 0.00 0.00", "Ge -2.80 0.00 0.00", "Ge 0.00 2.80 0.00", "Ge 0.00 0.00 2.80"]}, "Bader_charges_and_volumes_in_HSE06": "Co +0.30 e and 13.1 Å³; the perfect host's Ge -0.29 e and 23.2 Å³; the perfect host's Si +0.29 e and 19.6 Å³", "elastic_dipole_eV": {"HSE06": [3.1, 3.1, 3.1, 0.0, 0.0, 0.0], "DD-r²SCAN": [2.8, 2.8, 2.8, 0.0, 0.0, 0.0], "r²SCAN": [2.5, 2.5, 2.5, 0.0, 0.0, 0.0]}, "relaxation_volume_Å3": {"HSE06": 5.8, "DD-r²SCAN": 5.1, "r²SCAN": 4.7}, "relaxation_volume_with_the_Fermi_level_at_the_conduction_band_Å3": {"HSE06": 3.0, "DD-r²SCAN": 2.5, "r²SCAN": 1.9}, "slopes_of_the_formation_energy": {"meV_per_%_of_biaxial_strain": {"(0 0 1)": {"HSE06": -40, "DD-r²SCAN": -36, "r²SCAN": -32}}, "meV_per_%_of_strain_under_uniaxial_stress": {"[1 1 0]": {"HSE06": -19, "DD-r²SCAN": -17, "r²SCAN": -15}}}}, {"charge": 0, "net_spin_μB": 3, "structure_in_HSE06": {"point_group_within_0.04_Å": "-43m", "in_words": "One Co lies between the sites, with 4 Si at 2.45 Å and 6 Ge at 2.80 Å. The largest moments, in μB, are 1.92 on Co.", "nearest_atoms_Å": ["Co 0.00 0.00 0.00", "Si 1.41 1.41 1.41", "Si 1.41 -1.41 -1.41", "Si -1.41 1.41 -1.41", "Si -1.41 -1.41 1.41", "Ge 0.00 0.00 -2.80", "Ge 0.00 -2.80 0.00", "Ge 2.80 0.00 0.00", "Ge 0.00 2.80 0.00", "Ge -2.80 0.00 0.00", "Ge 0.00 0.00 2.80"]}, "Bader_charges_and_volumes_in_HSE06": "Co +0.17 e and 13.5 Å³", "elastic_dipole_eV": {"HSE06": [2.8, 2.8, 2.8, 0.0, 0.0, 0.0], "DD-r²SCAN": [2.6, 2.6, 2.6, 0.0, 0.0, 0.0], "r²SCAN": [2.3, 2.3, 2.3, 0.0, 0.0, 0.0]}, "relaxation_volume_Å3": {"HSE06": 5.3, "DD-r²SCAN": 4.8, "r²SCAN": 4.3}, "slopes_of_the_formation_energy": {"meV_per_%_of_biaxial_strain": {"(0 0 1)": {"HSE06": -37, "DD-r²SCAN": -34, "r²SCAN": -29}}, "meV_per_%_of_strain_under_uniaxial_stress": {"[1 1 0]": {"HSE06": -18, "DD-r²SCAN": -16, "r²SCAN": -14}}}}], "levels": [{"transition": "(+1/0)", "above_the_valence_band_eV": {"HSE06": 1.03, "DD-r²SCAN": 0.92, "r²SCAN": 0.7}, "growth_of_its_distance_from_the_valence_band_meV_per_GPa": {"HSE06": -3, "DD-r²SCAN": -2, "r²SCAN": -2}, "growth_of_its_distance_from_the_conduction_band_meV_per_GPa": {"HSE06": -15, "DD-r²SCAN": -15, "r²SCAN": -15}}], "agreement_of_the_methods": "Each of the defect's volumes and slopes has 3 methods. Of the 8 that aren't close to zero, they agree on every sign, and their range is a median 19% of the largest size.", "series_in_HSE06": {"hydrostatic_pressure": {"volume_change_%": [-1.5, 0.0, 1.5], "pressure_GPa": [1.32, 0.0, -1.23], "band_gap_eV": [1.074, 1.096, 1.118], "charge_+1": {"change_in_formation_energy_meV": [47, 0, -44], "the_same_at_the_conduction_band_meV": [25, 0, -23], "mean_distance_from_Co_to_its_4_nearest_Si_Å": [2.452, 2.461, 2.47]}, "charge_0": {"change_in_formation_energy_meV": [43, 0, -42], "mean_distance_from_Co_to_its_4_nearest_Si_Å": [2.438, 2.446, 2.455]}, "(+1/0)_above_the_valence_band_eV": [1.021, 1.025, 1.027]}, "biaxial_strain_on_(0 0 1)": {"strain_%": [-2.0, -1.0, 0.0, 1.0, 2.0], "stress_GPa": [-3.53, -1.71, 0.0, 1.6, 3.09], "volume_change_per_unit_strain": 1.29, "band_gap_eV": [0.855, 0.977, 1.096, 0.923, 0.755], "rise_of_the_valence_top_beyond_its_mean_slope_meV": [99, 47, 0, 88, 174], "what_spin–orbit_coupling_would_add_to_that_rise_meV": [1, 0, 0, -29, -40], "charge_+1": {"change_in_formation_energy_meV": [181, 88, 0, 49, 97], "the_same_at_the_conduction_band_meV": [-60, -32, 0, -124, -244], "mean_distance_from_Co_to_its_4_nearest_Si_Å": [2.445, 2.453, 2.461, 2.469, 2.477]}, "charge_0": {"change_in_formation_energy_meV": [33, 25, 0, -50, -123], "mean_distance_from_Co_to_its_4_nearest_Si_Å": [2.435, 2.44, 2.446, 2.455, 2.465]}, "(+1/0)_above_the_valence_band_eV": [0.877, 0.962, 1.025, 0.926, 0.805], "notes": ["At -2%, +1% and +2%, (+1/0) lies in the conduction band, so the charge 0 isn't stable in the gap there, though the supercell holds it."]}, "uniaxial_stress_along_[1 1 0]": {"strain_%": [-1.0, 0.0, 1.0], "stress_GPa": [-1.62, 0.0, 1.55], "volume_change_per_unit_strain": 0.62, "band_gap_eV": [0.991, 1.096, 1.006], "rise_of_the_valence_top_beyond_its_mean_slope_meV": [71, 0, 42], "what_spin–orbit_coupling_would_add_to_that_rise_meV": [-24, 0, -8], "charge_+1": {"change_in_formation_energy_meV": [90, 0, 23], "the_same_at_the_conduction_band_meV": [-15, 0, -68], "mean_distance_from_Co_to_its_4_nearest_Si_Å": [2.457, 2.461, 2.465]}, "charge_0": {"change_in_formation_energy_meV": [12, 0, -27], "mean_distance_from_Co_to_its_4_nearest_Si_Å": [2.443, 2.446, 2.451]}, "(+1/0)_above_the_valence_band_eV": [0.947, 1.025, 0.976]}}, "run_times": ["HSE06 relaxation and search for lower states of the perfect supercell, in the DFT code (256 atoms): 55 s on one H200.", "HSE06 relaxation and search for lower states, in the DFT code, 2 runs (257 atoms): 70 to 82 s each on one H200.", "HSE06 relaxations and searches for lower states under strain of the perfect supercell, in the DFT code, 3 runs (256 atoms): 92 to 180 s each on one H200.", "HSE06 relaxations and searches for lower states under strain, in the DFT code, 2 runs (257 atoms): 458 to 461 s each on one H200.", "r²SCAN relaxation and search for lower states of the perfect supercell, in the DFT code (256 atoms): 176 s on 32 vCPUs (AMD EPYC).", "r²SCAN relaxation, in the DFT code, 2 runs (257 atoms): 283 to 355 s each on 32 vCPUs (AMD EPYC).", "HSE06 relaxation, in the DFT code, 2 runs (257 atoms): 31 to 309 s each on one H200.", "DD-r²SCAN relaxation and search for lower states of the perfect supercell, in the DFT code (256 atoms): 102 s on one H200.", "DD-r²SCAN relaxation and search for lower states, in the DFT code, 2 runs (257 atoms): 118 to 124 s each on one H200.", "r²SCAN relaxation and search for lower states, in the DFT code, 2 runs (257 atoms): 471 to 682 s each on 32 vCPUs (AMD EPYC, Intel Xeon)."]}